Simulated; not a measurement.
{"formula": "FrBaTaS4", "space_group": "P2_1/m", "property": "orbital make-up of the electronic states", "method": {"name": "r²SCAN+rVV10, with Löwdin's projections of the states", "program": "our DFT code", "known_error": "In our tests on 61 crystals, our DFT code and VASP agreed within 0.05 eV on a centre and 1 point on a share nine times in ten, but another choice of orbitals often changes a share by 10 to 60% of itself, and typically moves a centre by 0.1 eV, or by 0.3 for an early metal's d and 0.7 for a metal's p."}, "notes": ["Our DFT code projects the states on free atoms' orbitals, made orthogonal by Löwdin's method, and our own script averages over energy, so counts and shares are approximate.", "A shell's centre is the mean energy of the middle 80% of its filled states, over all its element's atoms, and its marks are the means around their 10% and 90% points. Its count includes its share of the bonds, so a formally empty shell has one too.", "Energies are from the valence-band top, and states are counted down to −17 eV. A shell may have gaps between its marks, so its centre is a mean and needn't be a level. Weight in a distant band can pull a mark far out, and the centre too.", "The shares of the highest filled and the lowest empty state are means over any states that are degenerate with them. Those within 0.3 eV can differ, since a flatter band nearby can outweigh that state.", "The rest of the states lies in shells that aren't named, such as most elements' outer s, or in no orbital, as between the atoms. Most metals' empty p shells aren't projected on, so their neighbours' counts and shares take in part of that weight.", "The empty d shell of Ba is projected on for the shares, and not for the counts.", "The d shell of Ba is wide enough to take in part of the neighbours' states, so its weight in the filled states can be too high.", "These states are calculated without spin–orbit coupling, which would split Ba 5p and Ta 5d.", "The remaining notes are on the crystal's structure and ground state.", "Nearly all the compounds of Fr from which the hull is built are copies of like elements' compounds, so a missing competing phase is likelier than usual.", "The gap in r²SCAN+rVV10 is typically 20 to 30% too narrow, by our tests."], "values": {"filled_shells": {"Ba 5p": {"electrons_per_atom": 6.0, "centre_eV": -11.98, "lower_mark_eV": -12.6, "upper_mark_eV": -11.0}, "Ta 5d": {"electrons_per_atom": 3.7, "centre_eV": null, "lower_mark_eV": null, "upper_mark_eV": -1.8}, "S 3p": {"electrons_per_atom": 4.8, "centre_eV": -1.61, "lower_mark_eV": -2.8, "upper_mark_eV": -0.5}}, "shares_within_0.3_eV_of_the_valence_band_top_percent": {"S 3p": 94, "Ba 5d": 2, "Ta 5d": 1, "the rest": 3}, "shares_within_0.3_eV_of_the_conduction_band_bottom_percent": {"Ta 5d": 54, "S 3p": 23, "Ba 5d": 12, "the rest": 11}, "shares_of_the_highest_filled_state_percent": {"S 3p": 96, "Ba 5d": 1, "Ta 5d": 1, "the rest": 2}, "shares_of_the_lowest_empty_state_percent": {"Ta 5d": 57, "S 3p": 20, "Ba 5d": 12, "the rest": 11}}, "structure": {"cell": {"a": 6.807, "b": 7.074, "c": 10.044, "beta": 110.75}, "sites": [["Fr", "2e", 0.1551, 0.25, 0.4134], ["Ba", "2e", 0.2825, 0.25, 0.972], ["Ta", "2e", 0.6736, 0.25, 0.7989], ["S", "2e", 0.857, 0.25, 0.0382], ["S", "2e", 0.8971, 0.25, 0.6777], ["S", "4f", 0.5395, 0.0061, 0.2482]], "relaxed_in": "r²SCAN+rVV10", "starting_structure": "a guess, made by putting other elements into another crystal's structure, with its cell estimated from like compounds, by learned potentials and a fit to DFT's volumes"}, "ground_state": {"method": "r²SCAN+rVV10", "program": "our DFT code", "energy_above_hull_meV_per_atom": 0, "magnetic_order": "none"}, "notes_on_the_results": {"notes": ["Part of Ta 5d lies far down, among the s bands, which pull its lower mark down to −8.8 eV, and can pull its centre too, which comes out at −2.66 eV, so neither is given as a value.", "The highest energy at which Ba 5p holds most of the states is −11.80 eV, with no empty range between that and the next filled states."]}, "run_times": {"this_property": ["Our DFT code, r²SCAN+rVV10 single point with density of states, 2 runs (14 atoms, 48 k-points, 432-point k-mesh for the density of states): 61 to 76 s each on 16 vCPUs (Intel Xeon).", "Of these, the runs added for the analysis of the shells (methods run: r²SCAN+rVV10) used 16 vCPU-minutes.", "Of these, the runs added for the analysis of the band edges (methods run: r²SCAN+rVV10) used 20 vCPU-minutes.", "A calculation may also rest on runs that weren't added for it."]}}